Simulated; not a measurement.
{"material": "Im-3m Ta(110) on R-3m B(10-11)", "family": "metals on semiconductors and insulators", "design": {"substrate": "B", "film": "Ta", "fit": 1}, "method": "One abrupt interface between two stoichiometric slabs in vacuum, at 0 K, with the film strained to the substrate. Indices are on the axes of each space group's standard setting. Each crystal was relaxed beforehand in r²SCAN+rVV10 in VASP. The learned potential PET-MAD ranked its faces and endings, and with D3 chose the arrangement, and but for magnetic metals and some other magnets set the film's thinning and inner displacements and each slab's far face, which DFT holds as they are. r²SCAN+rVV10 in our DFT code (PAW, 480 eV, dipole correction) relaxed up to 6 Å on each side of the interface, and the same atoms of each slab alone, for up to three pairs of endings. The values are those of the pair with the highest work of separation less the cost of its two cuts, which is the potential's less what the bare slabs gain in DFT. Band edges are those of the unstrained bulk crystals in HSE06, plus any spin–orbit shift from r²SCAN in VASP, lined up by the atoms' potentials in each slab's middle, and followed to the interface along any field there.", "check_against_measurements": {"summary": "The barriers were compared with published measurements on 249 pairs, whatever face was measured and with a pair's two barriers related by its measured gap, and were 0.45 eV off for electrons and 0.53 for holes (root mean square), with the largest misses on wide gaps. Their differences between two substrates under one metal beat predicting none, though for electrons only narrowly without the gaps of over 5 eV, but those between two metals on one substrate didn't: they were 0.44 eV off against 0.38, though 70% of those measured at 0.2 eV or more had the right sign. The works were compared with those of 62 pairs, mostly from liquid drops on ceramics or glass and then raised by 28% (the median by which the solid metals' calculated surface energies exceed their liquids' measured surface tensions), and were 0.76 J/m² too high on average, most of all on nitrides, SiC and diamond, and their differences were worse than predicting none (1.04 against 0.54 J/m²). The dipole is unchecked. Where two metals' barriers were calculated to differ by 0.65 eV or more, the measured difference was typically a third of that, so a ranking of metals is the calculation's, and may not hold in real contacts. The 25 electron barriers that were calculated at 0.6 eV or less, with 1.5 eV or more for holes, were 0.5 eV too low on average. About a fifth of the library was added after this comparison: most of its magnets, ordered alloys and semimetals, every crystal of over 24 atoms, and those with Pr, Nd or a noble gas. Eleven electron barriers with those metals, seven of them Cr's, were then 0.77 eV off, or 0.43 without Cr on BN, which was 2.2 eV too low. Three more were stopped unfinished.", "properties": {"electron barrier": {"bar": "missed, with an error in a change of substrate of 0.63 eV, against a bar of 0.40 and 1.31 for predicting no change", "least_change_taken_as_resolved": "0.65 eV"}, "hole barrier": {"bar": "missed, with an error in a change of substrate of 0.80 eV, against a bar of 0.40 and 1.71 for predicting no change", "least_change_taken_as_resolved": "0.8 eV"}}, "failed": {"a barrier's change between two metals on one substrate": "an error of 0.44 eV, against a bar of 0.40 and 0.38 for predicting no change", "work of separation": "an error in a change of 1.04 J/m², against a bar of 0.45 and 0.54 for predicting no change"}}, "known_limit": "Against measurements of liquid metals on crystals with a gap, this method's works of separation did worse than predicting no change. They are those of ideal, clean faces, and can be many times the measured ones, above all on diamond, SiC and nitrides. Our DFT code often warns that a k-mesh, which is shifted off Γ, lacks the crystal's symmetry. For 107 bulk crystals with that warning, the HSE06 gaps were within 0.1 eV of VASP's. Its effect on the slabs is untested.", "warnings": ["Nothing tests how far the two crystals would react in time, or whether this interface could be grown. Other faces, endings or oxygen contents can give very different values."], "caution": "Some of these results are doubtful; see the notes after them.", "substrate": {"formula": "B", "space_group": "R-3m", "lattice_lengths_A": [4.896, 4.896, 12.508], "face": "(10-11)", "cells_in_the_ending": 1, "outer_planes_before_relaxing": "B₂, B₂ at 0.6 Å, B₄ at 1.5 Å, B₂ at 2.4 Å", "hse06_gap_eV": 2.05, "r2scan_rvv10_gap_without_spin_orbit_coupling_eV": 1.59, "spin_orbit_coupling_included": false, "bare_ionisation_energy_eV": 5.29, "bare_electron_affinity_eV": 3.24}, "film": {"formula": "Ta", "space_group": "Im-3m", "lattice_lengths_A": [3.294, 3.294, 3.294], "face": "(110)", "cells_in_the_ending": 1, "outer_planes_before_relaxing": "Ta, Ta at 2.3 Å", "note": "The lattice lengths are the unstrained crystal's, and the bare levels the strained film's.", "bare_work_function_eV": 4.93}, "fit": "11 cells of Ta(110) on 4 of B(10-11), with [1-1-5] along [1-321], in 86.2 Å² and 247 atoms; the film is strained by +2.9% and −0.8% in the plane and −0.9% along its normal", "values": {"electron_barrier_eV": 1.16, "hole_barrier_eV": 0.89, "work_of_separation_J_per_m2": 4.72, "shortest_distance_across_A": 2.12, "interface_dipole_eV": 0.54}, "standard_errors": {}, "definitions": {"electron_barrier_eV": "The substrate's conduction edge less the Fermi level.", "hole_barrier_eV": "The Fermi level less the substrate's valence edge.", "work_of_separation_J_per_m2": "The energy to part the interface into two relaxed slabs, with the film still strained.", "shortest_distance_across_A": "The shortest distance between an atom of the substrate and one of the film.", "interface_dipole_eV": "How far joining raises the film's levels against the substrate's, from where a common vacuum level puts them."}, "search": ["the learned potential PET-MAD, with D3's dispersion, relaxed 32 placings, and has a work of separation of 5.03 J/m² for this one", "B ends, before relaxing and in one cell of its face, in B₂, B₂ at 0.6 Å, B₄ at 1.5 Å, B₂ at 2.4 Å"], "other_endings": [], "bonding": "shortest distance across 2.12 Å (Ta–B, the film's atom first); contacts within 1.17 times their covalent radii and 0.7 Å of both atoms' shortest: Ta–B 39.4 per nm² at 2.12–2.95 Å", "structure": {"cell_A": [[-7.344, 4.403, 0.0], [-4.896, -8.805, 0.0], [0.0, 0.0, 40.32]], "symbols": "B B B B B B B B B B B B B B B B B B B B B B B B B B B B B B B B B B B B B B B B B B B B B B B B B B B B B B B B B B B B B B B B B B B B B B B B B B B B B B B B B B B B B B B B B B B B B B B B B B B B B B B B B B B B B B B B B B B B B B B B B B B B B B B B B B B B B B B B B B B B B B B B B B B B B B B B B B B B B B B B B B B B B B B B B B B B B B B B B B B B B B B B B B B B B B B B Ta Ta Ta Ta Ta Ta Ta Ta Ta Ta Ta Ta Ta Ta Ta Ta Ta Ta Ta Ta Ta Ta Ta Ta Ta Ta Ta Ta Ta Ta Ta Ta Ta Ta Ta Ta Ta Ta Ta Ta Ta Ta Ta Ta Ta Ta Ta Ta Ta Ta Ta Ta Ta Ta Ta", "substrate_atoms": 192, "positions_from_the_learned_potential_A": [[-4.89, -3.33, 7.37], [-4.89, -1.73, 7.42], [-6.45, -2.52, 7.8], [-8.24, -2.52, 7.8], [-5.79, -4.0, 8.66], [-4.01, -4.0, 8.66], [-8.92, -1.09, 8.73], [-5.77, -1.09, 8.73], [-8.35, -2.56, 9.6], [-6.34, -2.56, 9.6], [-4.9, -3.49, 10.08], [-4.9, -1.71, 10.17], [-7.34, -2.04, 11.2], [-7.34, -0.23, 11.3], [-8.79, -1.18, 11.78], [-5.9, -1.18, 11.78], [-8.22, -2.65, 12.63], [-6.47, -2.65, 12.63], [-4.03, -4.16, 12.71], [-5.77, -4.16, 12.71], [-5.9, -1.22, 13.55], [-8.79, -1.22, 13.55], [-7.34, -2.17, 14.05], [-7.34, -0.38, 14.15], [-4.9, -0.66, 15.2], [-7.34, -3.28, 15.29], [-3.89, -4.22, 15.79], [-5.9, -4.22, 15.79], [-5.77, -1.29, 16.64], [-8.92, -1.29, 16.64], [-6.47, -2.79, 16.72], [-8.22, -2.79, 16.72], [-5.9, -4.26, 17.57], [-3.89, -4.26, 17.57], [-4.9, -0.82, 18.03], [-7.34, -3.41, 18.15], [-4.91, -3.78, 19.2], [-4.93, -1.98, 19.22], [-6.35, -2.88, 19.77], [-3.46, -2.9, 19.74], [-5.77, -4.36, 20.69], [-4.05, -4.35, 20.7], [-8.92, -1.43, 20.81], [-5.76, -1.41, 20.63], [-3.38, -2.85, 21.45], [-6.36, -2.88, 21.51], [-4.88, -3.73, 22.13], [-4.88, -1.91, 22.05], [-7.34, 1.08, 7.37], [-7.34, 2.67, 7.42], [-1.55, -2.52, 7.8], [-3.35, -2.52, 7.8], [-8.23, 0.41, 8.66], [-6.46, 0.41, 8.66], [-4.02, -1.09, 8.73], [-0.87, -1.09, 8.73], [-3.45, -2.56, 9.6], [-1.44, -2.56, 9.6], [-7.34, 0.91, 10.08], [-7.34, 2.69, 10.17], [-2.45, -2.04, 11.2], [-2.45, -0.23, 11.3], [-3.89, -1.18, 11.78], [-1.0, -1.18, 11.78], [-3.32, -2.65, 12.63], [-1.58, -2.65, 12.63], [-6.47, 0.25, 12.71], [-8.22, 0.25, 12.71], [-1.0, -1.22, 13.55], [-3.89, -1.22, 13.55], [-2.45, -2.17, 14.05], [-2.45, -0.38, 14.15], [-7.34, 3.74, 15.2], [-2.45, -3.28, 15.29], [-6.34, 0.18, 15.79], [-8.35, 0.18, 15.79], [-0.87, -1.29, 16.64], [-4.03, -1.29, 16.64], [-1.58, -2.79, 16.72], [-3.32, -2.79, 16.72], [-8.35, 0.14, 17.57], [-6.34, 0.14, 17.57], [-7.35, 3.6, 18.04], [-2.46, -3.41, 18.15], [-7.38, 0.65, 19.21], [-7.37, 2.42, 19.22], [-8.79, 1.53, 19.85], [-5.91, 1.52, 19.67], [-8.19, 0.1, 20.78], [-6.47, 0.1, 20.63], [-4.04, -1.44, 20.56], [-0.83, -1.4, 20.61], [-5.78, 1.53, 21.46], [-8.81, 1.62, 21.7], [-7.2, 0.77, 22.13], [-7.12, 2.63, 21.98], [-2.45, 1.08, 7.37], [-7.34, -6.13, 7.42], [-4.0, 1.88, 7.8], [-5.8, 1.88, 7.8], [-3.34, 0.41, 8.66], [-1.56, 0.41, 8.66], [-6.47, 3.31, 8.73], [-8.22, -5.49, 8.73], [-5.9, 1.84, 9.6], [-3.89, 1.84, 9.6], [-2.45, 0.91, 10.08], [-7.34, -6.11, 10.17], [-4.89, 2.36, 11.2], [-9.79, -4.64, 11.3], [-6.34, 3.22, 11.78], [-8.35, -5.58, 11.78], [-5.77, 1.75, 12.63], [-4.03, 1.75, 12.63], [-1.58, 0.25, 12.71], [-3.32, 0.25, 12.71], [-8.35, -5.63, 13.55], [-6.34, 3.18, 13.55], [-4.9, 2.24, 14.05], [-9.79, -4.78, 14.15], [-7.34, -5.07, 15.2], [-4.9, 1.12, 15.29], [-1.44, 0.18, 15.79], [-3.45, 0.18, 15.79], [-8.22, -5.69, 16.64], [-6.47, 3.11, 16.64], [-4.03, 1.61, 16.72], [-5.77, 1.61, 16.72], [-3.45, 0.14, 17.57], [-1.44, 0.14, 17.57], [-7.34, -5.2, 18.06], [-4.9, 1.0, 18.14], [-2.42, 0.7, 19.13], [-7.31, -6.31, 19.3], [-3.89, 1.54, 19.68], [-5.91, -7.26, 19.83], [-3.34, 0.03, 20.45], [-1.6, 0.04, 20.53], [-6.43, 2.98, 20.51], [-8.26, -5.88, 20.69], [-5.92, -7.42, 21.7], [-4.01, 1.39, 21.46], [-2.56, 0.41, 21.85], [-7.55, -6.6, 22.16], [-9.79, -3.33, 7.37], [-9.79, -1.73, 7.42], [-4.0, -6.93, 7.8], [-5.8, -6.92, 7.8], [-10.68, -4.0, 8.66], [-8.9, -4.0, 8.66], [-6.47, -5.49, 8.73], [-3.32, -5.49, 8.73], [-5.9, -6.97, 9.6], [-3.89, -6.97, 9.6], [-9.79, -3.49, 10.08], [-9.79, -1.71, 10.17], [-4.89, -6.44, 11.2], [-4.9, -4.64, 11.3], [-6.34, -5.58, 11.78], [-3.45, -5.58, 11.78], [-5.77, -7.05, 12.63], [-4.03, -7.05, 12.63], [-8.92, -4.16, 12.71], [-10.66, -4.16, 12.71], [-3.45, -5.63, 13.55], [-6.34, -5.63, 13.55], [-4.9, -6.57, 14.05], [-4.9, -4.78, 14.15], [-9.79, -0.66, 15.2], [-4.9, -7.68, 15.29], [-8.79, -4.22, 15.79], [-10.8, -4.22, 15.79], [-3.32, -5.69, 16.64], [-6.47, -5.69, 16.64], [-4.03, -7.2, 16.72], [-5.77, -7.2, 16.72], [-10.8, -4.26, 17.57], [-8.79, -4.26, 17.57], [-9.79, -0.8, 18.07], [-4.88, -7.81, 18.15], [-9.77, -3.68, 19.19], [-9.77, -1.88, 19.33], [-11.24, -2.84, 19.76], [-8.34, -2.85, 19.85], [-10.64, -4.33, 20.55], [-8.94, -4.35, 20.63], [-6.52, -5.87, 20.83], [-3.33, -5.85, 20.78], [-8.28, -2.91, 21.65], [-11.35, -2.96, 21.49], [-9.86, -3.91, 22.06], [-9.84, -2.09, 22.23], [-5.37, -0.02, 32.95], [-6.49, 1.18, 30.77], [-5.38, -0.02, 28.42], [-6.45, 1.12, 26.09], [-5.43, -0.02, 23.63], [-4.71, 2.79, 32.95], [-10.72, -4.82, 30.77], [-4.72, 2.78, 28.42], [-10.7, -4.87, 26.08], [-4.64, 2.78, 23.59], [-8.94, -3.22, 32.95], [-10.05, -2.02, 30.77], [-8.94, -3.22, 28.42], [-10.1, -2.01, 26.14], [-8.94, -3.31, 24.05], [-8.27, -0.42, 32.95], [-2.04, -3.62, 30.77], [-8.28, -0.42, 28.42], [-2.05, -3.63, 26.04], [-8.38, -0.53, 23.65], [-7.6, 2.39, 32.95], [-1.37, -0.82, 30.77], [-7.61, 2.38, 28.42], [-1.39, -0.82, 26.2], [-7.71, 2.26, 24.0], [-4.48, -8.02, 32.95], [-5.6, -6.82, 30.77], [-4.49, -8.03, 28.42], [-5.57, -6.83, 26.09], [-11.74, -3.7, 23.69], [-3.82, -5.22, 32.95], [-4.93, -4.02, 30.77], [-3.82, -5.23, 28.42], [-4.9, -4.0, 26.11], [-3.81, -5.2, 23.77], [-3.15, -2.42, 32.95], [-4.27, -1.22, 30.77], [-3.16, -2.42, 28.42], [-4.3, -1.19, 26.07], [-3.23, -2.37, 23.69], [-2.48, 0.38, 32.95], [-3.6, 1.58, 30.77], [-2.49, 0.38, 28.42], [-3.63, 1.63, 26.09], [-2.42, 0.52, 23.95], [-6.71, -5.62, 32.95], [-7.83, -4.42, 30.77], [-6.72, -5.63, 28.42], [-7.78, -4.44, 26.19], [-6.57, -5.5, 23.87], [-6.04, -2.82, 32.95], [-7.16, -1.62, 30.77], [-6.05, -2.82, 28.42], [-7.22, -1.6, 26.12], [-6.13, -2.76, 23.86]], "relaxed_positions_A": [[-4.89, -3.33, 7.37], [-4.89, -1.73, 7.42], [-6.45, -2.52, 7.8], [-8.24, -2.52, 7.8], [-5.79, -4.0, 8.66], [-4.01, -4.0, 8.66], [-8.92, -1.09, 8.73], [-5.77, -1.09, 8.73], [-8.35, -2.56, 9.6], [-6.34, -2.56, 9.6], [-4.9, -3.49, 10.08], [-4.9, -1.71, 10.17], [-7.34, -2.04, 11.2], [-7.34, -0.23, 11.3], [-8.79, -1.18, 11.78], [-5.9, -1.18, 11.78], [-8.22, -2.65, 12.63], [-6.47, -2.65, 12.63], [-4.03, -4.16, 12.71], [-5.77, -4.16, 12.71], [-5.9, -1.22, 13.55], [-8.79, -1.22, 13.55], [-7.34, -2.17, 14.05], [-7.34, -0.38, 14.15], [-4.9, -0.66, 15.2], [-7.34, -3.28, 15.29], [-3.89, -4.22, 15.79], [-5.9, -4.22, 15.79], [-5.77, -1.29, 16.64], [-8.92, -1.29, 16.64], [-6.47, -2.79, 16.72], [-8.22, -2.79, 16.72], [-5.9, -4.26, 17.57], [-3.89, -4.26, 17.57], [-4.9, -0.81, 18.05], [-7.34, -3.42, 18.16], [-4.91, -3.74, 19.24], [-4.92, -1.95, 19.26], [-6.35, -2.88, 19.82], [-3.45, -2.88, 19.79], [-5.77, -4.34, 20.74], [-4.04, -4.32, 20.72], [-8.91, -1.41, 20.8], [-5.77, -1.41, 20.68], [-3.39, -2.84, 21.52], [-6.4, -2.86, 21.58], [-4.89, -3.73, 22.2], [-4.9, -1.89, 22.12], [-7.34, 1.08, 7.37], [-7.34, 2.67, 7.42], [-1.55, -2.52, 7.8], [-3.35, -2.52, 7.8], [-8.23, 0.41, 8.66], [-6.46, 0.41, 8.66], [-4.02, -1.09, 8.73], [-0.87, -1.09, 8.73], [-3.45, -2.56, 9.6], [-1.44, -2.56, 9.6], [-7.34, 0.91, 10.08], [-7.34, 2.69, 10.17], [-2.45, -2.04, 11.2], [-2.45, -0.23, 11.3], [-3.89, -1.18, 11.78], [-1.0, -1.18, 11.78], [-3.32, -2.65, 12.63], [-1.58, -2.65, 12.63], [-6.47, 0.25, 12.71], [-8.22, 0.25, 12.71], [-1.0, -1.22, 13.55], [-3.89, -1.22, 13.55], [-2.45, -2.17, 14.05], [-2.45, -0.38, 14.15], [-7.34, 3.74, 15.2], [-2.45, -3.28, 15.29], [-6.34, 0.18, 15.79], [-8.35, 0.18, 15.79], [-0.87, -1.29, 16.64], [-4.03, -1.29, 16.64], [-1.58, -2.79, 16.72], [-3.32, -2.79, 16.72], [-8.35, 0.14, 17.57], [-6.34, 0.14, 17.57], [-7.36, 3.6, 18.06], [-2.46, -3.42, 18.17], [-7.4, 0.7, 19.25], [-7.38, 2.46, 19.27], [-8.79, 1.55, 19.95], [-5.91, 1.52, 19.71], [-8.19, 0.12, 20.81], [-6.47, 0.1, 20.66], [-4.04, -1.43, 20.63], [-0.81, -1.39, 20.74], [-5.76, 1.54, 21.49], [-8.78, 1.61, 21.79], [-7.17, 0.75, 22.2], [-7.0, 2.62, 22.05], [-2.45, 1.08, 7.37], [-7.34, -6.13, 7.42], [-4.0, 1.88, 7.8], [-5.8, 1.88, 7.8], [-3.34, 0.41, 8.66], [-1.56, 0.41, 8.66], [-6.47, 3.31, 8.73], [-8.22, -5.49, 8.73], [-5.9, 1.84, 9.6], [-3.89, 1.84, 9.6], [-2.45, 0.91, 10.08], [-7.34, -6.11, 10.17], [-4.89, 2.36, 11.2], [-9.79, -4.64, 11.3], [-6.34, 3.22, 11.78], [-8.35, -5.58, 11.78], [-5.77, 1.75, 12.63], [-4.03, 1.75, 12.63], [-1.58, 0.25, 12.71], [-3.32, 0.25, 12.71], [-8.35, -5.63, 13.55], [-6.34, 3.18, 13.55], [-4.9, 2.24, 14.05], [-9.79, -4.78, 14.15], [-7.34, -5.07, 15.2], [-4.9, 1.12, 15.29], [-1.44, 0.18, 15.79], [-3.45, 0.18, 15.79], [-8.22, -5.69, 16.64], [-6.47, 3.11, 16.64], [-4.03, 1.61, 16.72], [-5.77, 1.61, 16.72], [-3.45, 0.14, 17.57], [-1.44, 0.14, 17.57], [-7.33, -5.2, 18.08], [-4.9, 0.98, 18.16], [-2.4, 0.71, 19.19], [-7.3, -6.32, 19.33], [-3.87, 1.54, 19.72], [-5.88, -7.27, 19.92], [-3.33, 0.05, 20.51], [-1.6, 0.05, 20.65], [-6.4, 2.99, 20.56], [-8.24, -5.85, 20.72], [-5.92, -7.38, 21.77], [-4.0, 1.45, 21.5], [-2.65, 0.44, 21.98], [-7.52, -6.53, 22.23], [-9.79, -3.33, 7.37], [-9.79, -1.73, 7.42], [-4.0, -6.93, 7.8], [-5.8, -6.92, 7.8], [-10.68, -4.0, 8.66], [-8.9, -4.0, 8.66], [-6.47, -5.49, 8.73], [-3.32, -5.49, 8.73], [-5.9, -6.97, 9.6], [-3.89, -6.97, 9.6], [-9.79, -3.49, 10.08], [-9.79, -1.71, 10.17], [-4.89, -6.44, 11.2], [-4.9, -4.64, 11.3], [-6.34, -5.58, 11.78], [-3.45, -5.58, 11.78], [-5.77, -7.05, 12.63], [-4.03, -7.05, 12.63], [-8.92, -4.16, 12.71], [-10.66, -4.16, 12.71], [-3.45, -5.63, 13.55], [-6.34, -5.63, 13.55], [-4.9, -6.57, 14.05], [-4.9, -4.78, 14.15], [-9.79, -0.66, 15.2], [-4.9, -7.68, 15.29], [-8.79, -4.22, 15.79], [-10.8, -4.22, 15.79], [-3.32, -5.69, 16.64], [-6.47, -5.69, 16.64], [-4.03, -7.2, 16.72], [-5.77, -7.2, 16.72], [-10.8, -4.26, 17.57], [-8.79, -4.26, 17.57], [-9.79, -0.79, 18.08], [-4.88, -7.82, 18.16], [-9.76, -3.66, 19.2], [-9.77, -1.87, 19.34], [-11.24, -2.84, 19.8], [-8.34, -2.83, 19.84], [-10.63, -4.31, 20.58], [-8.92, -4.33, 20.65], [-6.5, -5.86, 20.84], [-3.32, -5.83, 20.78], [-8.28, -2.88, 21.62], [-11.31, -2.93, 21.53], [-9.81, -3.86, 22.1], [-9.8, -2.03, 22.25], [-5.29, 0.1, 33.05], [-6.41, 1.3, 30.86], [-5.3, 0.09, 28.52], [-6.38, 1.27, 26.2], [-5.34, 0.07, 23.76], [-4.62, 2.9, 33.05], [-10.63, -4.71, 30.86], [-4.63, 2.89, 28.52], [-10.6, -4.75, 26.22], [-4.56, 2.91, 23.75], [-8.85, -3.1, 33.05], [-9.97, -1.91, 30.86], [-8.86, -3.11, 28.52], [-9.98, -1.92, 26.26], [-8.81, -3.17, 24.09], [-8.18, -0.3, 33.05], [-1.95, -3.51, 30.86], [-8.19, -0.31, 28.52], [-1.99, -3.5, 26.22], [-8.3, -0.37, 23.92], [-7.51, 2.5, 33.05], [-1.29, -0.7, 30.86], [-7.52, 2.49, 28.52], [-1.29, -0.71, 26.31], [-7.68, 2.44, 24.06], [-4.4, -7.91, 33.05], [-5.52, -6.71, 30.86], [-4.41, -7.91, 28.52], [-5.47, -6.71, 26.23], [-11.61, -3.55, 23.76], [-3.73, -5.1, 33.05], [-4.85, -3.91, 30.86], [-3.74, -5.11, 28.52], [-4.83, -3.89, 26.25], [-3.73, -5.11, 23.92], [-3.06, -2.3, 33.05], [-4.18, -1.1, 30.86], [-3.07, -2.31, 28.52], [-4.2, -1.07, 26.21], [-3.16, -2.29, 23.75], [-2.4, 0.5, 33.05], [-3.51, 1.7, 30.86], [-2.4, 0.49, 28.52], [-3.55, 1.72, 26.21], [-2.22, 0.59, 24.06], [-6.62, -5.5, 33.05], [-7.74, -4.31, 30.86], [-6.63, -5.51, 28.52], [-7.69, -4.33, 26.3], [-6.48, -5.41, 23.97], [-5.96, -2.7, 33.05], [-7.07, -1.5, 30.86], [-5.96, -2.71, 28.52], [-7.12, -1.48, 26.29], [-6.0, -2.65, 24.04]], "largest_force_eV_per_A": 0.046}, "notes_on_the_results": {"warnings": ["The slab of B carries a field, by which its levels are put 0.15 eV lower at the interface than in its middle. The values are less sure for that.", "Alone, the slab of B has states deep in its gap, as a face that isn't fully reconstructed does. Its bare levels, the dipole and the work may therefore be far from a real surface's, and so may the line-up where the crystals hardly bond."]}, "run_times": ["structure search with the learned potential PET-MAD and D3 (247 atoms): 614 s on 16 vCPUs (AMD EPYC).", "r²SCAN+rVV10 potentials and edges of a bulk crystal in our DFT code (12 atoms): 4 s on 16 vCPUs (AMD EPYC).", "HSE06 band edges of a bulk crystal in our DFT code (12 atoms): 7 s on 16 vCPUs (Intel Xeon).", "r²SCAN+rVV10 relaxation of a slab in our DFT code, 3 runs (55 to 247 atoms): 57 to 918 s each on 16 vCPUs (AMD EPYC).", "r²SCAN+rVV10 single point of a slab in our DFT code, 3 runs (55 to 247 atoms): 121 to 485 s each on 16 vCPUs (AMD EPYC, Intel Xeon)."]}